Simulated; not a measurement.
{"formula": "Fr2PtF6", "space_group": "P-3m1", "property": "effective masses", "method": {"name": "r²SCAN without spin–orbit coupling or phonons, as the bare bands' conductivity masses, averaged over each edge's carriers at 300 K", "program": "The DFT code and BoltzTraP2 26.3.1"}, "notes": ["A carrier's mass is the harmonic mean over directions.", "The distance to the next band is the least at one k-point, among the states within 0.1 eV of the edge.", "Spin–orbit coupling on its heavy atoms can change the masses markedly.", "The remaining notes are on the crystal's structure and ground state.", "Nearly all the compounds of Fr from which the hull is built are copies of like elements' compounds, so a missing competing phase is likelier than usual.", "In our tests on compounds of Rh, Ir, Pd, Pt or Au with oxygen or a halogen, the gap in r²SCAN was typically 30 to 50% narrower than HSE06's, which may itself be too wide.", "With spin–orbit coupling a gap in r²SCAN is usually too narrow, so it needn't be nearer the real one than the gap without."], "caution": "Some of these results are doubtful; see the notes after them.", "values": {"electron_mass_mₑ": 6.8, "electron_masses_by_direction_mₑ": {"in the ab plane": 5.8, "along c": 10}, "electron_density_of_states_mass_mₑ": 10, "effective_density_of_conduction_states_at_300_K_per_cm3": 8.2e+20, "conduction_bottom_at": "M", "distance_to_the_next_conduction_band_eV": 0.0, "hole_mass_mₑ": 21, "hole_masses_by_direction_mₑ": {"in the ab plane": 27, "along c": 14}, "hole_density_of_states_mass_mₑ": 36, "effective_density_of_valence_states_at_300_K_per_cm3": 5.4e+21, "valence_top_at": "H", "distance_to_the_next_valence_band_eV": 0.0}, "structure": {"cell": {"a": 6.362, "c": 5.102}, "sites": [["Fr", "2d", "1/3", "2/3", 0.2952], ["Pt", "1a", 0, 0, 0], ["F", "6i", 0.1479, 0.8521, 0.7895]], "relaxed_in": "r²SCAN", "starting_structure": "a guess, made by putting other elements into another crystal's structure, with its cell estimated from like compounds, by learned potentials and a fit to DFT's volumes"}, "ground_state": {"method": "r²SCAN", "program": "dft", "energy_above_hull_meV_per_atom": 0, "magnetic_order": "none"}, "notes_on_the_results": {"notes": ["HSE06 puts the valence top at Γ, so the holes' masses may differ from these."], "on_the_method": {"known_error": "We have no test on bands as narrow as its electrons' and holes', whose masses depend strongly on the functional, and whose real carriers often hop as small polarons."}}, "run_times": {"this_property": ["r²SCAN single point with band energies, 3 runs (9 atoms, 60 k-points): from 8 s (bands at 1 k-point) to 17 s (bands at 51 k-points) on 4 vCPUs (Intel Xeon), summing to 40 s.", "r²SCAN single point with band energies, 3 runs (9 atoms, 60 k-points): from 13 s to 26 s (both of those: bands at 320 k-points) on 16 vCPUs (Intel Xeon), summing to 54 s.", "BoltzTraP2, band interpolation and Boltzmann transport (9 atoms, 5 bands, 278 irreducible k-points): 7 s on 4 vCPUs (AMD EPYC).", "Together these used 18 vCPU-minutes."]}}